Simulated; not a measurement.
{"property": "local vibrational modes of a defect", "host": "4H-SiC", "formula": "SiC", "defect": "an interstitial F paired with an interstitial O", "symbol": "F_i–O_i", "charge": "+1", "space_group_of_the_host": "P6_3mc", "series": ["Local modes of an interstitial O paired with another defect, in 4H-SiC", "Local modes of F_i–O_i in 4H-SiC, by charge", "Local modes of F_i–O_i(+1) across hosts"], "method": "Every value is calculated by DFT, and not measured, in the plane-wave PAW program VASP 6.6.1, and is in the meta-GGA r²SCAN unless it's under another method's name. The cell has 96 sites, on the lattice of r²SCAN in our DFT code, with one mean-value k-point, a cutoff of 500 eV and the PAW files C_GW_new, F_GW_new, O_GW_new and Si. Its charge has a uniform background, and its forces no correction for that. Each run began with a rough one in PBEsol, from neutral atoms, whose mismatch in charge can set off a BRMIX warning there. The form and spin that it starts from were the lowest at this charge in HSE06, in a search of many sites, shapes and spins in our DFT code, on an earlier build, in which this charge is stable for some Fermi levels. That leaves out states whose carrier spreads into the host's bands. Such a search misses a lower form in about 4% of cases. r²SCAN relaxed that start, and moved each light atom (O#1 and F#2) by ±0.02 Å along three axes. The other force constants began as the perfect supercell's in r²SCAN, with guessed springs for new bonds. Those that a local mode needs were then calculated, by further moves along it, until at least 95% of it lay along calculated moves. That analysis is by our own code. To compare methods, the screened hybrid HSE06 and the GGAs PBEsol and RPBE were each set to relax the defect in that cell, and to move it there along the highest of those modes, up to three (only the highest of a degenerate set), allowing for a small change in their shape. All keep that one lattice. Each method's own would change its values. There is no dispersion term, spin–orbit coupling, temperature or zero-point expansion of the lattice.", "lab_check": "For modes of heavier atoms, r²SCAN passed a check against 45 measured lines in semiconductors, with none in an oxide. It found no mode for one. Its harmonic values of the rest were 2.0% off on average and 9% at worst, and its changes between defects in one host were 8% off, with the right sign in 269 of the 270 that were over 3%. HSE06 was about 2% off, and PBEsol and RPBE 3 to 4% too low. Over both H and heavier atoms, 45 isotope shifts were 4.6% off. Most of the measured lines were read in abstracts, reviews and tables, and no mode in a gap of the host's bands was among them.", "known_error": "In 95 defects in oxides, nitrides and other crystals with wide gaps, a cell of about twice this size changed local modes by 0.5% on average and 2.6% at most, but for one that relaxed otherwise. A 2×2×2 k-mesh changed those of about 120 defects by 0.2% on average and 3% at most. Harder PAW files at 950 eV changed 115 defects' modes by 0.5% on average and 7% at most. Moving every atom changed three defects' by at most 0.2%. A mode near a band's edge can count as local in one cell and not in another, and one can be missed if it's weakly localised, above all in a gap, or if it lies mostly on a displaced neighbour. Under 1,000 cm⁻¹ HSE06's values, which come from its forces, are now and then rough. ", "definitions": "A local mode here lies outside the perfect crystal's phonon bands (over 1% above their top, or in a gap and 2.5% clear of them), and has at least 30% of its kinetic energy on the light atoms and their neighbours. The defect's other atoms may have modes of their own, which are given apart, and only where they were calculated and lie over 2% above the bands. The point group is that of the atoms within about 3 Å of the defect, to 0.05 Å. Modes that it makes degenerate are given as one, at their mean, since the cell's shape and its k-points can split them, and can lower the point group too. Wavenumbers are harmonic unless they're called anharmonic, and are for each element's commonest isotope. Whether a mode shows in infrared absorption or Raman scattering isn't calculated. A light atom's force constants and own wavenumbers are with every other atom held, along its three principal axes, and aren't lines of a spectrum. Its quartiles are those of the wavenumbers among which its kinetic energy along that axis is shared once all atoms move. Inside the host's bands these are rough, since they rest mostly on the perfect crystal's force constants, and are no sharp lines. A small v is a vacancy.", "structure_in_r²SCAN": {"shape": "One O lies 0.77 Å from a 4-fold site of C, with 1 C at 1.39 Å and 2 Si at 1.73 to 1.87 Å. One F lies between the sites, with 1 C at 1.45 Å and 1 Si at 1.92 Å. Those two atoms are 2.07 Å apart. Of the host's other atoms, these have drawn apart: Si–C from 1.90 to 2.56 Å and C–Si from 1.88 to 2.63 Å.", "point_group": "Cs", "atoms_Å": {"O#1": "0.000 0.000 0.000", "F#2": "-0.001 -2.001 -0.517", "C#3": "-0.001 -1.206 0.695", "Si#4": "0.000 1.408 1.011", "Si#5": "-0.001 -0.559 -1.780"}, "largest_force_left_eV/Å": 0.002}, "electrons_in_r²SCAN": {"net_spin_μB": 0, "least_gap_within_one_spin_at_the_k_point_eV": 3.02, "energies_of_other_net_spins_above_it_unrelaxed_eV": {"2 μB": 2.99}}, "top_of_the_host's_phonon_bands_in_r²SCAN": "956 cm⁻¹, from the force constants of a perfect cell of 160 sites. Those lack the long-range field of the longest longitudinal optical waves, which may lie higher, or in a gap. Without that field a gap among the optical bands can also close, and a mode in it then isn't listed.", "local_modes": [{"r²SCAN_wavenumber_cm⁻¹": 1172, "degeneracy": 1, "lies": "23% above the host's phonon bands", "motion": "It mainly stretches C#3–O#1.", "shares_of_its_kinetic_energy": {"C#3": 0.52, "O#1": 0.44}, "moves_for_a_longest_of_1": {"O#1": "0.00 0.74 -0.30", "F#2": "0.00 -0.08 -0.08", "C#3": "0.00 -0.77 0.63"}, "changes_of_bonds_with_those_moves": {"O#1–C#3": 1.77, "O#1–Si#4": -0.43, "F#2–C#3": 0.22}, "direction_of_O#1's_move": "68° from the c axis", "isotopes_in_r²SCAN": [{"change": "¹⁸O in place of ¹⁶O at O#1", "wavenumber_cm⁻¹": 1144, "shift_cm⁻¹": -27.9}, {"change": "¹³C in place of ¹²C at C#3", "wavenumber_cm⁻¹": 1149, "shift_cm⁻¹": -23.2}], "by_method_cm⁻¹": {"r²SCAN": 1172, "HSE06": 1220, "PBEsol": 1155, "RPBE": 1145}, "methods'_range_as_%_of_their_mean": 6.4}], "light_atoms_in_r²SCAN": [{"atom": "O#1", "neighbours_Å": {"C#3": 1.391, "Si#4": 1.733, "Si#5": 1.866}, "principal_axes": [{"axis": "0.00 0.99 -0.12", "force_constant_eV/Å²": 50.4, "own_wavenumber_cm⁻¹": 925, "quartiles_cm⁻¹": [760, 910, 1170]}, {"axis": "0.00 -0.12 -0.99", "force_constant_eV/Å²": 21.6, "own_wavenumber_cm⁻¹": 606, "quartiles_cm⁻¹": [380, 510, 800]}, {"axis": "1.00 0.00 0.00", "force_constant_eV/Å²": 6.11, "own_wavenumber_cm⁻¹": 322, "quartiles_cm⁻¹": [220, 260, 340]}]}, {"atom": "F#2", "neighbours_Å": {"C#3": 1.449, "Si#5": 1.917}, "angle_between_them_°": 98, "principal_axes": [{"axis": "0.00 0.64 0.77", "force_constant_eV/Å²": 27.2, "own_wavenumber_cm⁻¹": 624, "quartiles_cm⁻¹": [400, 510, 810]}, {"axis": "0.01 0.77 -0.64", "force_constant_eV/Å²": 17.5, "own_wavenumber_cm⁻¹": 500, "quartiles_cm⁻¹": [390, 460, 500]}, {"axis": "1.00 0.00 0.01", "force_constant_eV/Å²": 13.5, "own_wavenumber_cm⁻¹": 439, "quartiles_cm⁻¹": [330, 410, 470]}]}], "bonds_by_method_Å": {"O#1–C#3": {"r²SCAN": 1.391, "HSE06": 1.384, "PBEsol": 1.392, "RPBE": 1.398}, "F#2–C#3": {"r²SCAN": 1.449, "HSE06": 1.425, "PBEsol": 1.445, "RPBE": 1.464}}, "host_crystal": {"primitive_cell_Å": ["3.0779 0.0000 0.0000", "-1.5390 2.6655 0.0000", "0.0000 0.0000 10.0772"], "supercell_matrices": {"96 sites": [[4, 2, 0], [-2, 2, 0], [1, 2, 1]]}}, "run_times": ["r²SCAN relaxation, force constants and local modes, in VASP, in the small cell (98 atoms): 1,339 s on 16 vCPUs (AMD EPYC).", "HSE06 relaxation and displacements, in VASP, in the small cell (98 atoms): 2,974 s on 32 vCPUs (AMD EPYC).", "PBEsol relaxation and displacements, in VASP, in the small cell (98 atoms): 252 s on 16 vCPUs (Intel Xeon).", "RPBE relaxation and displacements, in VASP, in the small cell (98 atoms): 253 s on 16 vCPUs (AMD EPYC).", "r²SCAN single point at another spin, in VASP, in the small cell (98 atoms): 162 s on 16 vCPUs (AMD EPYC)."]}